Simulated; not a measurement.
{"formula": "LiP2", "space_group": "P2_1/c", "property": "effective masses", "method": {"name": "r²SCAN without spin–orbit coupling or phonons, as the bare bands' conductivity masses, averaged over each edge's carriers at 300 K", "program": "The DFT code and BoltzTraP2 26.3.1", "known_error": "In our tests against HSE06 with spin–orbit coupling, r²SCAN's mean masses were 8% off for the electrons of 12 semiconductors and 13% off for the holes of nine, which were mostly too light."}, "notes": ["A carrier's mass is the harmonic mean over directions.", "The distance to the next band is the least at one k-point, among the states within 0.1 eV of the edge.", "Coordinates of k are in the reciprocal axes of the conventional cell.", "The remaining notes are on the crystal's structure and ground state.", "The gap in r²SCAN is typically 20 to 30% too narrow, by our tests."], "caution": "The crystal's structure or ground state is in some doubt; see the notes after the results.", "values": {"electron_mass_mₑ": 0.58, "electron_masses_by_direction_mₑ": {"at 4° from c": 0.44, "along b": 0.61, "at 4° from the normal to the bc plane": 0.81}, "electron_density_of_states_mass_mₑ": 0.93, "effective_density_of_conduction_states_at_300_K_per_cm3": 2.3e+19, "conduction_bottom_at": "near k = (0, 0, 0.23)", "distance_to_the_next_conduction_band_eV": 0.51, "hole_mass_mₑ": 0.91, "hole_masses_by_direction_mₑ": {"along b": 0.61, "at 6° from the normal to the ab plane": 0.79, "at 6° from a": 2.5}, "hole_density_of_states_mass_mₑ": 1.7, "effective_density_of_valence_states_at_300_K_per_cm3": 5.5e+19, "valence_top_at": "near k = (0.02, 0.35, −0.01)", "distance_to_the_next_valence_band_eV": 0.29}, "structure": {"cell": {"a": 6.128, "b": 5.11, "c": 7.771, "beta": 113.75}, "sites": [["Li", "4e", 0.1472, 0.0465, 0.4059], ["P", "4e", 0.273, 0.7393, 0.6949], ["P", "4e", 0.409, 0.0886, 0.0861]], "relaxed_in": "r²SCAN", "starting_structure": "a guess, made by putting other elements into another crystal's structure, and relaxing or resizing it with learned potentials"}, "ground_state": {"method": "r²SCAN", "program": "dft", "energy_above_hull_meV_per_atom": 0, "magnetic_order": "none"}, "notes_on_the_results": {"notes": ["The remaining notes are on the crystal's structure and ground state.", "Learned potentials relaxed some other structures of this formula and put them higher, and DFT didn't calculate them, so one may still be lower."]}, "run_times": {"this_property": ["r²SCAN single point with band energies, 2 runs (12 atoms, 48 k-points): 7 s (bands at 2 k-points) and 14 s (bands at 70 k-points) on 4 vCPUs (Intel Xeon).", "r²SCAN single point with band energies, 5 runs (12 atoms, 48 k-points): from 5 s (bands at 279 k-points) to 9 s (bands at 320 k-points) on 16 vCPUs (Intel Xeon), summing to 33 s.", "BoltzTraP2, band interpolation and Boltzmann transport (12 atoms, 4 bands, 653 irreducible k-points): 24 s on 4 vCPUs (Intel Xeon).", "Together these used 12 vCPU-minutes."]}}